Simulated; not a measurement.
{"series": "Adsorption of HCl on hydroxylated (0001) faces of semiconductors", "what_changes": "the compound", "about": "These values are gathered from the members' own records, and the series may have further members that aren't given here. A pair of members is compared in the methods that have both. The methods disagree on it if two put it in opposite orders, each by more than any stated margin, and it's otherwise too close to tell if one is within that margin. Signs are counted likewise. A percentage is null where the mean size is within the margin. Agreement between methods doesn't show that they're right.", "quantities": [{"quantity": "adsorption energy, in eV", "methods_and_checks": ["Plane-wave PAW DFT, with one adsorbate in a periodic slab's cell. A learned potential proposed the poses, r²SCAN+rVV10 relaxed the best, and the other functionals took its lowest structure, which they relaxed again on metals and left as it was elsewhere, so another form may be lower in them. Each value is for the lowest structure found in which the adsorbate stays whole, counted from the clean slab and the free adsorbate, and is negative for binding. A member that reacted in every start, or in effect in its lowest structure, is missing. Reactions weren't searched for and no barrier was calculated, so a member with no remark on a lower product may be only metastable too. Members can also differ in their cell, as each one's coverage shows, and unlike surfaces in their slab's thickness and in how fully they're ended."], "members": [{"member": "4H-SiC(0001), with one OH on each top Si atom", "note": "1.0 per nm²; hydrogen-bonded; its class is unchecked against measurements", "r²SCAN+rVV10": -0.34, "rev-vdW-DF2": -0.29, "RPBE-D3": -0.29, "HSE06-D3": -0.33, "ωB97M-V": -0.29}, {"member": "AlN(0001), with OH on three in four of the top Al atoms and H₂O on the rest", "note": "1.0 per nm²; hydrogen-bonded; counted from a metastable form of the clean slab; the search also met a lower product of a reaction, at -0.96 eV in r²SCAN+rVV10; its class is unchecked against measurements", "r²SCAN+rVV10": -0.22, "rev-vdW-DF2": -0.19, "RPBE-D3": -0.19, "HSE06-D3": -0.21, "ωB97M-V": -0.17}, {"member": "GaN(0001), with OH on three in four of the top Ga atoms and H₂O on the rest", "note": "1.0 per nm²; hydrogen-bonded; counted from a metastable form of the clean slab; the search also met a lower product of a reaction, at -0.98 eV in r²SCAN+rVV10; its class is unchecked against measurements", "r²SCAN+rVV10": -0.47, "rev-vdW-DF2": -0.42, "RPBE-D3": -0.37, "HSE06-D3": -0.47, "ωB97M-V": -0.32}], "agreement": {"margin": 0.05, "all methods": {"on_each_member's_sign": {"agree": 3, "disagree": 0}, "on_each_pair's_order": {"agree": 2, "disagree": 0, "too_close_to_tell": 1}}, "rev-vdW-DF2 against r²SCAN+rVV10": {"on_each_member's_sign": {"agree": 3, "disagree": 0}, "on_each_pair's_order": {"agree": 3, "disagree": 0}, "mean_difference": 0.0433, "mean_absolute_difference_as_percent_of_the_mean_size": 12.6, "mean_absolute_difference_in_changes_between_members_as_percent_of_their_mean_size": 8.0}, "RPBE-D3 against r²SCAN+rVV10": {"on_each_member's_sign": {"agree": 3, "disagree": 0}, "on_each_pair's_order": {"agree": 3, "disagree": 0}, "mean_difference": 0.06, "mean_absolute_difference_as_percent_of_the_mean_size": 17.5, "mean_absolute_difference_in_changes_between_members_as_percent_of_their_mean_size": 28.0}, "HSE06-D3 against r²SCAN+rVV10": {"on_each_member's_sign": {"agree": 3, "disagree": 0}, "on_each_pair's_order": {"agree": 3, "disagree": 0}, "mean_difference": 0.00667, "mean_absolute_difference_as_percent_of_the_mean_size": 1.9, "mean_absolute_difference_in_changes_between_members_as_percent_of_their_mean_size": 4.0}, "ωB97M-V against r²SCAN+rVV10": {"on_each_member's_sign": {"agree": 3, "disagree": 0}, "on_each_pair's_order": {"agree": 2, "disagree": 0, "too_close_to_tell": 1}, "mean_difference": 0.0833, "mean_absolute_difference_as_percent_of_the_mean_size": 24.3, "mean_absolute_difference_in_changes_between_members_as_percent_of_their_mean_size": 40.0}}}]}